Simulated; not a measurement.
{"material": "P6₃/mmc MoS₂(0001) on Fm-3m BaF₂(111)", "family": "junctions of semiconductors and insulators", "design": {"substrate": "BaF2", "film": "MoS2", "fit": 1}, "method": "One abrupt interface between two stoichiometric slabs in vacuum, at 0 K, with the film strained to the substrate. Indices are on the axes of each space group's standard setting. Each crystal was relaxed beforehand in r²SCAN+rVV10 in VASP. The learned potential PET-MAD ranked its faces and endings, and with D3 chose the arrangement, and but for magnetic metals and some other magnets set the film's thinning and inner displacements and each slab's far face, which DFT holds as they are. r²SCAN+rVV10 in our DFT code (PAW, 480 eV, dipole correction) relaxed up to 6 Å on each side of the interface, and the same atoms of each slab alone, for up to three pairs of endings. The values are those of the pair with the highest work of separation less the cost of its two cuts, which is the potential's less what the bare slabs gain in DFT. Band edges are those of the unstrained bulk crystals in HSE06, plus any spin–orbit shift from r²SCAN in VASP, lined up by the atoms' potentials in each slab's middle, and followed to the interface along any field there.", "check_against_measurements": {"summary": "The valence offsets were compared with published measurements on 103 pairs, whatever face was measured, and the conduction offsets on 40, many of them derived from measured gaps. They were 0.91 and 0.93 eV off (root mean square). Half of the valence offsets were within 0.38 eV, but 19 missed by over 1 eV, and the worst by 3.9 eV. Sorted afterwards, those with a face that is said to be made neutral by a partly filled plane, or with a warning of a field, did no better than predicting no change, and those with a gap of over 6 eV were about 1.2 eV off. The work and the dipole are unchecked. About a fifth of the library was added after this comparison: most of its magnets, ordered alloys and semimetals, every crystal of over 24 atoms, and those with Pr, Nd or a noble gas.", "properties": {"valence offset": {"bar": "missed, with a mean error in a change of 0.92 eV, against a bar of 0.35 and 1.76 for predicting no change", "least_change_taken_as_resolved": "0.95 eV"}, "conduction offset": {"bar": "missed, with a mean error in a change of 0.70 eV, against a bar of 0.35 and 1.42 for predicting no change", "least_change_taken_as_resolved": "0.95 eV"}}}, "known_limit": "Our DFT code often warns that a k-mesh, which is shifted off Γ, lacks the crystal's symmetry. For 107 bulk crystals with that warning, the HSE06 gaps were within 0.1 eV of VASP's. Its effect on the slabs is untested.", "warnings": ["Nothing tests how far the two crystals would react in time, or whether this interface could be grown. Other faces, endings or oxygen contents can give very different values."], "substrate": {"formula": "BaF2", "space_group": "Fm-3m", "lattice_lengths_A": [6.155, 6.155, 6.155], "face": "(111)", "cells_in_the_ending": 1, "outer_planes_before_relaxing": "F, Ba at 0.9 Å, F at 1.8 Å", "on_the_relaxed_bare_face": "each element's outermost atom lies at a depth of 0.0 Å for F and 0.8 Å for Ba", "hse06_gap_eV": 8.84, "r2scan_rvv10_gap_without_spin_orbit_coupling_eV": 7.31, "spin_orbit_coupling_included": true, "bare_ionisation_energy_eV": 8.92, "bare_electron_affinity_eV": 0.09}, "film": {"formula": "MoS2", "space_group": "P6_3/mmc", "lattice_lengths_A": [3.175, 3.175, 12.402], "face": "(0001)", "cells_in_the_ending": 1, "outer_planes_before_relaxing": "S, Mo at 1.6 Å", "on_the_relaxed_bare_face": "each element's outermost atom lies at a depth of 0.0 Å for S and 1.5 Å for Mo", "note": "The lattice lengths are the unstrained crystal's, and the bare levels the strained film's.", "hse06_gap_eV": 1.45, "r2scan_rvv10_gap_without_spin_orbit_coupling_eV": 1.01, "spin_orbit_coupling_included": true, "bare_ionisation_energy_eV": 5.91, "bare_electron_affinity_eV": 4.46}, "fit": "7 cells of MoS₂(0001) on 4 of BaF₂(111), with [1-540] along [10-1], in 65.6 Å² and 156 atoms; the film is strained by +3.6% and +3.6% in the plane and −1.4% along its normal", "values": {"valence_offset_eV": 3.22, "conduction_offset_eV": -4.17, "work_of_separation_J_per_m2": 0.26, "shortest_distance_across_A": 2.93, "interface_dipole_eV": 0.2, "alignment": "straddling (type I), with the lower conduction edge in MoS₂ and the higher valence edge in MoS₂"}, "standard_errors": {}, "definitions": {"valence_offset_eV": "The film's valence edge less the substrate's.", "conduction_offset_eV": "The film's conduction edge less the substrate's.", "work_of_separation_J_per_m2": "The energy to part the interface into two relaxed slabs, with the film still strained.", "shortest_distance_across_A": "The shortest distance between an atom of the substrate and one of the film.", "interface_dipole_eV": "How far joining raises the film's levels against the substrate's, from where a common vacuum level puts them."}, "search": ["the learned potential PET-MAD, with D3's dispersion, relaxed 32 placings, and has a work of separation of 0.34 J/m² for this one", "BaF₂ ends, before relaxing and in one cell of its face, in F, Ba at 0.9 Å, F at 1.8 Å", "MoS₂ ends, before relaxing and in one cell of its face, in S, Mo at 1.6 Å"], "other_endings": [], "bonding": "shortest distance across 2.93 Å (S–F, the film's atom first); contacts within 1.17 times their covalent radii and 0.7 Å of both atoms' shortest: S–Ba 1.5 per nm² at 3.64 Å", "structure": {"cell_A": [[8.705, 0.0, 0.0], [-4.352, 7.539, 0.0], [0.0, 0.0, 57.6]], "symbols": "F Ba F F Ba F F Ba F F Ba F F Ba F F Ba F F Ba F F Ba F F Ba F F Ba F F Ba F F Ba F F Ba F F Ba F F Ba F F Ba F F Ba F F Ba F F Ba F F Ba F F Ba F F Ba F F Ba F F Ba F S Mo S S Mo S S Mo S S Mo S S Mo S S Mo S S Mo S S Mo S S Mo S S Mo S S Mo S S Mo S S Mo S S Mo S S Mo S S Mo S S Mo S S Mo S S Mo S S Mo S S Mo S S Mo S S Mo S S Mo S S Mo S S Mo S S Mo S S Mo S", "substrate_atoms": 72, "positions_from_the_learned_potential_A": [[4.35, 7.54, 7.04], [2.17, 1.25, 7.87], [-0.0, 2.51, 8.77], [2.18, 1.26, 10.51], [-0.0, 2.51, 11.42], [0.0, 0.0, 12.32], [0.0, 2.51, 14.1], [0.0, 0.0, 14.99], [2.18, 1.26, 15.88], [0.0, 0.0, 17.65], [2.18, 1.26, 18.54], [0.0, 2.51, 19.43], [2.18, 1.26, 21.21], [-0.0, 2.51, 22.12], [4.35, 7.54, 23.0], [0.01, 2.53, 24.75], [-4.35, 7.54, 25.65], [2.16, 1.27, 26.44], [6.53, 3.77, 7.04], [-0.0, 5.02, 7.87], [-2.18, 6.28, 8.77], [0.0, 5.03, 10.51], [-2.18, 6.28, 11.42], [-2.18, 3.77, 12.32], [-2.18, 6.28, 14.1], [-2.18, 3.77, 14.99], [0.0, 5.03, 15.88], [-2.18, 3.77, 17.65], [0.0, 5.03, 18.54], [-2.18, 6.28, 19.43], [0.0, 5.03, 21.21], [-2.18, 6.28, 22.11], [6.53, 3.77, 23.01], [-2.17, 6.28, 24.74], [6.52, 3.77, 25.68], [-0.02, 5.03, 26.46], [0.0, 7.54, 7.04], [6.53, 1.25, 7.87], [4.35, 2.51, 8.77], [6.53, 1.26, 10.51], [4.35, 2.51, 11.42], [4.35, -0.0, 12.32], [4.35, 2.51, 14.1], [4.35, -0.0, 14.99], [6.53, 1.26, 15.88], [4.35, -0.0, 17.65], [6.53, 1.26, 18.54], [4.35, 2.51, 19.43], [6.53, 1.26, 21.21], [4.35, 2.51, 22.13], [-0.0, 7.54, 23.02], [4.34, 2.52, 24.76], [-0.01, 7.54, 25.68], [6.54, 1.24, 26.35], [2.18, 3.77, 7.04], [4.35, 5.02, 7.87], [2.18, 6.28, 8.77], [4.35, 5.03, 10.51], [2.17, 6.28, 11.42], [2.18, 3.77, 12.32], [2.18, 6.28, 14.1], [2.18, 3.77, 14.99], [4.35, 5.03, 15.88], [2.18, 3.77, 17.65], [4.35, 5.03, 18.54], [2.18, 6.28, 19.43], [4.35, 5.03, 21.21], [2.17, 6.28, 22.12], [2.18, 3.77, 23.02], [2.17, 6.27, 24.75], [2.17, 3.78, 25.7], [4.36, 5.04, 26.46], [0.04, 4.51, 50.56], [0.66, 2.72, 49.04], [0.04, 4.51, 47.51], [0.66, 2.71, 44.47], [0.03, 4.51, 42.95], [0.65, 2.71, 41.42], [0.03, 4.51, 38.36], [0.66, 2.71, 36.84], [0.04, 4.51, 35.31], [0.66, 2.71, 32.28], [0.04, 4.5, 30.76], [0.66, 2.71, 29.24], [-2.45, 6.66, 50.56], [-1.83, 4.87, 49.04], [-2.45, 6.66, 47.51], [-1.83, 4.87, 44.47], [-2.45, 6.66, 42.95], [-1.83, 4.87, 41.42], [-2.45, 6.66, 38.36], [-1.83, 4.87, 36.84], [-2.45, 6.66, 35.31], [-1.83, 4.87, 32.28], [-2.45, 6.65, 30.76], [-1.83, 4.86, 29.24], [5.63, 3.43, 50.56], [6.25, 1.64, 49.04], [5.63, 3.43, 47.51], [6.25, 1.63, 44.47], [5.63, 3.43, 42.95], [6.25, 1.64, 41.42], [5.63, 3.43, 38.36], [6.25, 1.64, 36.84], [5.63, 3.43, 35.31], [6.26, 1.64, 32.3], [5.63, 3.42, 30.77], [6.25, 1.64, 29.26], [-0.58, 1.28, 50.56], [4.39, 7.02, 49.04], [-0.58, 1.28, 47.51], [4.39, 7.02, 44.47], [-0.59, 1.28, 42.95], [4.39, 7.02, 41.42], [-0.59, 1.28, 38.36], [4.39, 7.02, 36.84], [-0.59, 1.28, 35.31], [4.39, 7.02, 32.28], [-0.59, 1.28, 30.76], [4.39, 7.02, 29.24], [3.15, 5.59, 50.56], [3.77, 3.79, 49.04], [3.15, 5.59, 47.51], [3.76, 3.79, 44.47], [3.14, 5.58, 42.95], [3.76, 3.79, 41.42], [3.14, 5.58, 38.36], [3.77, 3.79, 36.84], [3.14, 5.58, 35.31], [3.76, 3.79, 32.29], [3.15, 5.58, 30.76], [3.76, 3.77, 29.25], [2.52, 2.36, 50.56], [3.15, 0.56, 49.04], [2.52, 2.36, 47.51], [3.14, 0.56, 44.47], [2.52, 2.35, 42.95], [3.14, 0.56, 41.42], [2.52, 2.35, 38.36], [3.14, 0.56, 36.84], [2.52, 2.35, 35.31], [3.14, 0.55, 32.29], [2.52, 2.34, 30.76], [3.16, 0.55, 29.25], [5.01, 0.2, 50.56], [1.28, 5.95, 49.04], [5.01, 0.2, 47.51], [1.28, 5.94, 44.47], [5.01, 0.2, 42.95], [1.28, 5.94, 41.42], [5.01, 0.2, 38.36], [1.28, 5.94, 36.84], [5.01, 0.2, 35.31], [1.28, 5.93, 32.29], [5.02, 0.19, 30.78], [1.29, 5.94, 29.24]], "relaxed_positions_A": [[4.35, 7.54, 7.04], [2.17, 1.25, 7.87], [-0.0, 2.51, 8.77], [2.18, 1.26, 10.51], [-0.0, 2.51, 11.42], [0.0, 0.0, 12.32], [0.0, 2.51, 14.1], [0.0, 0.0, 14.99], [2.18, 1.26, 15.88], [0.0, 0.0, 17.65], [2.18, 1.26, 18.54], [0.0, 2.51, 19.43], [2.18, 1.26, 21.21], [0.0, 2.52, 22.1], [4.35, 7.54, 23.0], [0.01, 2.53, 24.74], [-4.35, 7.54, 25.63], [2.16, 1.27, 26.45], [6.53, 3.77, 7.04], [-0.0, 5.02, 7.87], [-2.18, 6.28, 8.77], [0.0, 5.03, 10.51], [-2.18, 6.28, 11.42], [-2.18, 3.77, 12.32], [-2.18, 6.28, 14.1], [-2.18, 3.77, 14.99], [0.0, 5.03, 15.88], [-2.18, 3.77, 17.65], [0.0, 5.03, 18.54], [-2.18, 6.28, 19.43], [0.0, 5.03, 21.21], [-2.18, 6.28, 22.09], [6.53, 3.77, 23.02], [-2.17, 6.28, 24.73], [6.53, 3.77, 25.65], [-0.01, 5.02, 26.47], [0.0, 7.54, 7.04], [6.53, 1.25, 7.87], [4.35, 2.51, 8.77], [6.53, 1.26, 10.51], [4.35, 2.51, 11.42], [4.35, 0.0, 12.32], [4.35, 2.51, 14.1], [4.35, 0.0, 14.99], [6.53, 1.26, 15.88], [4.35, 0.0, 17.65], [6.53, 1.26, 18.54], [4.35, 2.51, 19.43], [6.53, 1.26, 21.21], [4.35, 2.51, 22.1], [-0.0, 7.54, 23.02], [4.34, 2.52, 24.76], [-0.01, 7.53, 25.65], [6.54, 1.24, 26.36], [2.18, 3.77, 7.04], [4.35, 5.02, 7.87], [2.18, 6.28, 8.77], [4.35, 5.03, 10.51], [2.17, 6.28, 11.42], [2.18, 3.77, 12.32], [2.18, 6.28, 14.1], [2.18, 3.77, 14.99], [4.35, 5.03, 15.88], [2.18, 3.77, 17.65], [4.35, 5.03, 18.54], [2.18, 6.28, 19.43], [4.35, 5.03, 21.21], [2.17, 6.28, 22.1], [2.18, 3.77, 23.02], [2.17, 6.27, 24.74], [2.17, 3.78, 25.67], [4.37, 5.05, 26.47], [0.04, 4.51, 50.61], [0.66, 2.71, 49.08], [0.04, 4.51, 47.56], [0.66, 2.71, 44.52], [0.04, 4.5, 43.0], [0.66, 2.71, 41.47], [0.04, 4.5, 38.41], [0.66, 2.71, 36.89], [0.04, 4.5, 35.36], [0.66, 2.71, 32.26], [0.04, 4.5, 30.74], [0.66, 2.71, 29.22], [-2.45, 6.66, 50.61], [-1.83, 4.87, 49.08], [-2.45, 6.66, 47.56], [-1.83, 4.86, 44.52], [-2.45, 6.66, 43.0], [-1.83, 4.86, 41.47], [-2.45, 6.66, 38.41], [-1.83, 4.86, 36.89], [-2.45, 6.66, 35.36], [-1.82, 4.86, 32.27], [-2.45, 6.65, 30.74], [-1.83, 4.85, 29.22], [5.64, 3.43, 50.61], [6.26, 1.63, 49.08], [5.63, 3.43, 47.56], [6.25, 1.63, 44.52], [5.63, 3.43, 43.0], [6.25, 1.63, 41.47], [5.63, 3.43, 38.41], [6.25, 1.63, 36.89], [5.63, 3.43, 35.36], [6.26, 1.63, 32.28], [5.63, 3.42, 30.76], [6.25, 1.64, 29.25], [-0.58, 1.27, 50.61], [4.39, 7.02, 49.08], [-0.58, 1.28, 47.56], [4.39, 7.02, 44.52], [-0.59, 1.27, 43.0], [4.39, 7.02, 41.47], [-0.59, 1.27, 38.41], [4.39, 7.02, 36.89], [-0.58, 1.27, 35.36], [4.39, 7.01, 32.26], [-0.59, 1.28, 30.75], [4.39, 7.02, 29.23], [3.15, 5.58, 50.61], [3.77, 3.79, 49.08], [3.15, 5.58, 47.56], [3.77, 3.78, 44.52], [3.14, 5.58, 43.0], [3.77, 3.79, 41.47], [3.14, 5.58, 38.41], [3.77, 3.79, 36.89], [3.15, 5.58, 35.36], [3.76, 3.78, 32.27], [3.15, 5.58, 30.74], [3.76, 3.77, 29.23], [2.53, 2.35, 50.61], [3.15, 0.56, 49.08], [2.53, 2.35, 47.56], [3.14, 0.55, 44.52], [2.52, 2.35, 43.0], [3.14, 0.56, 41.47], [2.52, 2.35, 38.41], [3.15, 0.56, 36.89], [2.52, 2.35, 35.36], [3.15, 0.55, 32.27], [2.53, 2.34, 30.75], [3.16, 0.55, 29.23], [5.01, 0.2, 50.61], [1.28, 5.94, 49.08], [5.01, 0.2, 47.56], [1.28, 5.94, 44.52], [5.01, 0.2, 43.0], [1.28, 5.94, 41.47], [5.01, 0.19, 38.41], [1.28, 5.94, 36.89], [5.01, 0.2, 35.36], [1.29, 5.93, 32.27], [5.02, 0.19, 30.76], [1.29, 5.94, 29.22]], "largest_force_eV_per_A": 0.048}, "run_times": ["structure search with the learned potential PET-MAD and D3 (156 atoms): 206 s on 16 vCPUs (AMD EPYC).", "r²SCAN+rVV10 potentials and edges of a bulk crystal in our DFT code, 2 runs (3 to 6 atoms): 5 to 10 s each on 16 vCPUs (AMD EPYC, Intel Xeon).", "HSE06 band edges of a bulk crystal in our DFT code, 2 runs (3 to 6 atoms): 6 s each on 16 vCPUs (AMD EPYC).", "r²SCAN+rVV10 relaxation of a slab in our DFT code, 3 runs (72 to 156 atoms): 30 to 571 s each on 16 vCPUs (Intel Xeon).", "r²SCAN+rVV10 single point of a slab in our DFT code, 3 runs (72 to 156 atoms): 47 to 595 s each on 16 vCPUs (AMD EPYC, Intel Xeon)."]}